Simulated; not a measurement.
{"reaction": "MoI4 + Al(N(CH3)2)3 → Mo(N(CH3)2)I3 + Al(N(CH3)2)2I", "what": "Exchange of ligands in the gas: I on Mo changes places with N(CH3)2 on the Al of Al(N(CH3)2)3.", "about": "One reaction of two uncharged molecules in the gas. The first is a precursor for atomic layer or chemical vapour deposition, a fragment of one or the product of its earlier exchanges, and the other a co-reactant, etchant, by-product or radical that it may meet. Such reactions run where doses overlap, and are only analogues of those on a surface. The reaction was listed by rule, so the same pair may react faster in another way, and its molecules may never have been made. Each is taken as a monomer, though some, such as BH3 and many of Al's, dimerise. Formulas show which atoms are joined, and no multiple bonds.", "method": {"program": "PySCF 2.15.1, in Gaussian basis sets with density fitting. Elements beyond Kr have scalar-relativistic core potentials, and lighter ones no relativity.", "search": "The learned potential OrbMol-v2 searched each molecule's shapes, conformers and spins. It sought the path from random guesses with the bonds half made, and by drawing the free molecules together, and followed each saddle down on both sides. Isomers of one complex are taken to interconvert freely.", "structures": "The lowest few forms of each molecule and the lowest path's saddles were relaxed in ωB97X-D3(BJ), in def2-TZVP with def2-SVP on C and H. So were that path's intermediates, and the reactants' complex and the deepest one where the potential binds them by over 34 kJ/mol, in one whole spin. That functional also gave the harmonic vibrations (by finite differences), the dipoles, the Mayer bond orders and the Hirshfeld charges, whose free atoms are spherical, spin-restricted Hartree–Fock ones.", "energies": "Single points on those structures in def2-TZVPD, with no counterpoise correction. ωB97M-V is the main method, and each molecule has the spin that is lowest in it. Open shells are unrestricted, and so is a singlet saddle, pair's complex or molecule with a partly filled d shell, where ωB97X-D3(BJ) finds that lower. Those states were tested for stability only in that functional, from which the others start. The d⁰ molecules of Cr, Ru and Os were tested too, unless a doubt says otherwise, but are taken as open shells only where all four functionals prefer that by 8 kJ/mol or more, since exact exchange favours it. Other singlet molecules are restricted and untested. r²SCAN has no exact exchange, and usually puts barriers too low. Spin–orbit coupling is left out, but for the levels of free O, OH and halogen atoms, which are from separate first-order PBE0 runs in our DFT code.", "thermal_terms": "Ideal gases at 1 bar, of rigid rotors with unscaled harmonic vibrations, each in one conformer. The entropy of modes under about 100 cm⁻¹ is damped by Grimme's formula. All the methods share these terms."}, "known_errors": ["Against measurements on small molecules, ωB97M-V missed three of our five marks. Its reaction enthalpies are off by 7 kJ/mol on average (8%) in 27 cases with no transition metal, which passed, and by 20 (24%) in 14 with one, which missed. Its 16 rates of abstraction are off threefold on average, which passed. Its 12 other rates are off twentyfold, and their changes between like cases by 106%, which missed. The worst are its only two of transition metals: Ti(NMe2)4 with NH3 is ten million times too slow, for no known reason, and Fe(CO)4 with H2, which changes spin, 20,000 times too fast. Its 20 activation energies are off by 7 kJ/mol (42%), which missed. In that order CCSD(T), which lacks that Ti case, is off by 6%, 16%, elevenfold, eightfold and 21%. Four more cases have no calculated rate. Nearly all the rates are of silanes and germanes, and none is of Mo, W, Ru, Rh or Ir, nor of an exchange between centres, a silylation, an addition to an oxo or a transfer of O.", "In 47 random cases with a rate, most of them small, a separate search from other random starts gave one over ten times higher in 1 (2%), by 300,000 times, and over ten times lower in 2.", "DFT refines only the potential's lowest saddle for a stage, unless that fails. "], "molecules": {"MoI4": {"spin": "triplet", "other_spins_over_it_kJ_mol": {"singlet, as one determinant that mixes spins (⟨S²⟩ is 1.01 in ωB97M-V), so the pure spin's gap can be twice this": {"ωB97M-V": 33.4, "PW6B95-D3(BJ)": 30.6, "PBE0-D3(BJ)": 33.5, "r²SCAN-D4": 39.8}}, "reacting_bonds": ["Mo–I 2.53 Å, order 1.28"], "charges_e": ["Mo +0.34"], "dipole_D": 0.0, "symmetry_number": 12}, "Al(N(CH3)2)3": {"spin": "singlet", "reacting_bonds": ["Al–N 1.78 Å, order 1.11"], "charges_e": ["Al +0.58"], "dipole_D": 0.0, "symmetry_number": 6}, "Mo(N(CH3)2)I3": {"spin": "triplet", "other_spins_over_it_kJ_mol": {"singlet, as one determinant that mixes spins (⟨S²⟩ is 0.94 in ωB97M-V), so the pure spin's gap can be twice this": {"ωB97M-V": 31.2, "PW6B95-D3(BJ)": 26.9, "PBE0-D3(BJ)": 30.0, "r²SCAN-D4": 34.5}}, "reacting_bonds": ["Mo–N 1.85 Å, order 1.22"], "charges_e": ["Mo +0.44"], "dipole_D": 5.06, "symmetry_number": 1}, "Al(N(CH3)2)2I": {"spin": "singlet", "reacting_bonds": ["Al–I 2.46 Å, order 1.13"], "charges_e": ["Al +0.52"], "dipole_D": 2.3, "symmetry_number": 2}}, "reaction_enthalpy_at_298_K_kJ_mol": {"ωB97M-V": -59.7, "PW6B95-D3(BJ)": -43.5, "PBE0-D3(BJ)": -54.2, "r²SCAN-D4": -46.8, "range": "16.2 kJ/mol, 32% of their mean size", "signs": "agree"}, "of_which_zero_point_kJ_mol": 0.8, "reaction_entropy_at_298_K_J_mol_K": 37.4, "ωB97M-V_reaction_free_energy_at_1_bar_kJ_mol": {"100 °C": -73.7, "200 °C": -77.4, "300 °C": -81.2, "400 °C": -85.0}, "paths": [{"whole_spin": "triplet", "tries": 272, "path": "The lowest found, which DFT didn't confirm whole, so it has no rate. A lower one may exist.", "stages": [{"no_barrier": "On the potential the free reactants can fall together into an intermediate with both the old and the new bonds with no barrier. ωB97X-D3(BJ) single points at 20 places on that approach, from -13 to -177 kJ/mol over those molecules in their lowest spins, show none over 4 kJ/mol, though one between two of them wouldn't show, and that functional and basis tend to bind more than ωB97M-V does."}, {"no_saddle_in_DFT": "The potential has one between an intermediate with both the old and the new bonds and the products' complex. Its run crashed, or ran out of time or memory."}], "lowest_complexes_found": [{"what": "the products' complex", "enthalpy_over_the_free_reactants_at_298_K_kJ_mol": {"ωB97M-V": -186.4, "PW6B95-D3(BJ)": -178.2, "PBE0-D3(BJ)": -181.0, "r²SCAN-D4": -152.8, "range": "33.6 kJ/mol, 19% of their mean size", "signs": "agree"}, "entropy_at_298_K_J_mol_K": -209.3, "parting": ["Mo–I 4.29 Å, order 0.00", "Al–N 1.96 Å, order 0.58"], "forming": ["Mo–N 2.08 Å, order 0.72", "Al–I 2.50 Å, order 1.15"], "other_bonds_between_the_two": ["Mo–N 2.26 Å, order 0.49"], "charge_on_the_first_reactants_atoms_e": -0.09, "spin_on_them": 1.9}, {"what": "an intermediate with both the old and the new bonds", "enthalpy_over_the_free_reactants_at_298_K_kJ_mol": {"ωB97M-V": -135.9, "PW6B95-D3(BJ)": -136.8, "PBE0-D3(BJ)": -134.9, "r²SCAN-D4": -108.9, "range": "27.9 kJ/mol, 22% of their mean size", "signs": "agree"}, "entropy_at_298_K_J_mol_K": -193.8, "parting": ["Mo–I 2.81 Å, order 0.73", "Al–N 1.97 Å, order 0.55"], "forming": ["Mo–N 2.07 Å, order 0.69", "Al–I 2.58 Å, order 0.68"], "charge_on_the_first_reactants_atoms_e": 0.0, "spin_on_them": 1.94}, {"what": "the reactants' complex", "enthalpy_over_the_free_reactants_at_298_K_kJ_mol": {"ωB97M-V": -28.2, "PW6B95-D3(BJ)": -37.2, "PBE0-D3(BJ)": -34.1, "r²SCAN-D4": -25.1, "range": "12.1 kJ/mol, 39% of their mean size", "signs": "agree"}, "entropy_at_298_K_J_mol_K": -154.3, "parting": ["Mo–I 2.54 Å, order 1.20", "Al–N 1.78 Å, order 1.12"], "forming": ["Mo–N 4.30 Å, order 0.00", "Al–I 3.15 Å, order 0.18"], "charge_on_the_first_reactants_atoms_e": 0.18, "spin_on_them": 1.98}]}], "run_times": ["search over shapes, conformers and spins, with the learned potential OrbMol-v2, 3 runs (5 to 20 atoms): 13 to 73 s each on 4 vCPUs (AMD EPYC, Intel Xeon).", "ωB97X-D3(BJ) relaxations and vibrations, and single points in four functionals, in PySCF, 2 runs (5 to 28 atoms): 1,302 to 7,653 s each on 16 vCPUs (AMD EPYC).", "search over shapes, conformers and spins, with the learned potential OrbMol-v2 (28 atoms): 123 s on 16 vCPUs (AMD EPYC).", "ωB97X-D3(BJ) relaxations and vibrations, and single points in four functionals, in PySCF, 2 runs (13 to 20 atoms): 1,324 to 4,252 s each on 8 vCPUs (AMD EPYC).", "search for a reaction's path, with the learned potential OrbMol-v2, 2 runs (33 atoms): 1,139 to 2,794 s each on 16 vCPUs (AMD EPYC, Intel Xeon).", "ωB97X-D3(BJ) single points along a path, in PySCF (33 atoms): 12,419 s on 32 vCPUs (AMD EPYC).", "a saddle search in PySCF, with no result as it passed its time limit: 60,004 s on 32 vCPUs (Intel Xeon).", "a saddle search in PySCF, with no result as it passed its time limit: 60,004 s on 60 vCPUs (Intel Xeon).", "ωB97X-D3(BJ) relaxation of a complex, its vibrations, and single points in four functionals, in PySCF, 3 runs (33 atoms): 17,407 to 27,120 s each on 32 vCPUs (AMD EPYC)."]}